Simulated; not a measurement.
{"series": "Diffusion of Ti along interfaces of W (bcc)", "what_changes": "the liner or cap", "about": "These values are gathered from the members' own records, and the series may have further members that aren't given here. A pair of members is compared in the methods that have both. The methods disagree on it if two put it in opposite orders, each by more than any stated margin, and it's otherwise too close to tell if one is within that margin. Signs are counted likewise. A percentage is null where the mean size is within the margin. Agreement between methods doesn't show that they're right.", "quantities": [{"quantity": "activation energy in the easiest direction, in eV", "methods_and_checks": ["r²SCAN forms and saddles in the DFT code, from a learned potential's search, with the other methods as single points on those structures, scaled to their own lattices. They're at 0 K, with one defect in a small periodic cell. Each activation energy counts from the lowest state in its own cell, so an interface that binds the mover can have a higher one than the crystal and still carry more. H, B, C, N and O were made to travel only as interstitials. Guests weren't tried inside the liner or cap. This sort missed its lab check, of activation energies along wires' interfaces. Differences between liners or caps were off by 0.39 eV, or 128% of their measured size. Real liners and caps are often amorphous, and ours are crystals."], "members": [{"member": "coherent interface of W(001) with TiN(001)", "r²SCAN": 6.1, "PBEsol": 5.91, "RPBE": 5.51}, {"member": "coincidence interface of W(001) with TiN(001)", "note": "For Ti as an interstitial, or on a site beside an interstitial W atom, at the interface: at its highest point in either direction the two sides have sheared by 0.4 Å, which one defect couldn't do to a wide interface, so that barrier may depend on the cell's width.", "r²SCAN": 3.27, "PBEsol": 2.99, "RPBE": 3.07}], "agreement": {"margin": 0.05, "all methods": {"on_each_member's_sign": {"agree": 2, "disagree": 0}, "on_each_pair's_order": {"agree": 1, "disagree": 0}}, "PBEsol against r²SCAN": {"on_each_member's_sign": {"agree": 2, "disagree": 0}, "on_each_pair's_order": {"agree": 1, "disagree": 0}, "mean_difference": -0.235, "mean_absolute_difference_as_percent_of_the_mean_size": 5.0, "mean_absolute_difference_in_changes_between_members_as_percent_of_their_mean_size": 3.2}, "RPBE against r²SCAN": {"on_each_member's_sign": {"agree": 2, "disagree": 0}, "on_each_pair's_order": {"agree": 1, "disagree": 0}, "mean_difference": -0.395, "mean_absolute_difference_as_percent_of_the_mean_size": 8.4, "mean_absolute_difference_in_changes_between_members_as_percent_of_their_mean_size": 13.8}}}, {"quantity": "segregation energy of the lowest state, in eV (negative where it's bound)", "methods_and_checks": ["r²SCAN forms and saddles in the DFT code, from a learned potential's search, with the other methods as single points on those structures, scaled to their own lattices. They're at 0 K, with one defect in a small periodic cell. Each activation energy counts from the lowest state in its own cell, so an interface that binds the mover can have a higher one than the crystal and still carry more. H, B, C, N and O were made to travel only as interstitials. Guests weren't tried inside the liner or cap. This sort missed its lab check, of activation energies along wires' interfaces. Differences between liners or caps were off by 0.39 eV, or 128% of their measured size. Real liners and caps are often amorphous, and ours are crystals."], "members": [{"member": "coherent interface of W(001) with TiN(001)", "r²SCAN": 0.03, "PBEsol": 0.12, "RPBE": 0.07}, {"member": "coincidence interface of W(001) with TiN(001)", "note": "For Ti as an interstitial, or on a site beside an interstitial W atom, at the interface: at its highest point in either direction the two sides have sheared by 0.4 Å, which one defect couldn't do to a wide interface, so that barrier may depend on the cell's width.", "r²SCAN": -0.35, "PBEsol": -0.29, "RPBE": -0.31}], "agreement": {"margin": 0.05, "all methods": {"on_each_member's_sign": {"agree": 1, "disagree": 0, "too_close_to_tell": 1}, "on_each_pair's_order": {"agree": 1, "disagree": 0}}, "PBEsol against r²SCAN": {"on_each_member's_sign": {"agree": 1, "disagree": 0, "too_close_to_tell": 1}, "on_each_pair's_order": {"agree": 1, "disagree": 0}, "mean_difference": 0.075, "mean_absolute_difference_as_percent_of_the_mean_size": 39.5, "mean_absolute_difference_in_changes_between_members_as_percent_of_their_mean_size": 7.9}, "RPBE against r²SCAN": {"on_each_member's_sign": {"agree": 1, "disagree": 0, "too_close_to_tell": 1}, "on_each_pair's_order": {"agree": 1, "disagree": 0}, "mean_difference": 0.04, "mean_absolute_difference_as_percent_of_the_mean_size": 21.1, "mean_absolute_difference_in_changes_between_members_as_percent_of_their_mean_size": 0.0}}}, {"quantity": "activation energy in the easiest direction less the perfect crystal's, in eV", "methods_and_checks": ["r²SCAN forms and saddles in the DFT code, from a learned potential's search, with the other methods as single points on those structures, scaled to their own lattices. They're at 0 K, with one defect in a small periodic cell. Each activation energy counts from the lowest state in its own cell, so an interface that binds the mover can have a higher one than the crystal and still carry more. H, B, C, N and O were made to travel only as interstitials. Guests weren't tried inside the liner or cap. This sort missed its lab check, of activation energies along wires' interfaces. Differences between liners or caps were off by 0.39 eV, or 128% of their measured size. Real liners and caps are often amorphous, and ours are crystals."], "members": [{"member": "coherent interface of W(001) with TiN(001)", "r²SCAN": 0.53, "PBEsol": 0.62, "RPBE": 0.53}, {"member": "coincidence interface of W(001) with TiN(001)", "note": "For Ti as an interstitial, or on a site beside an interstitial W atom, at the interface: at its highest point in either direction the two sides have sheared by 0.4 Å, which one defect couldn't do to a wide interface, so that barrier may depend on the cell's width.", "r²SCAN": -2.3, "PBEsol": -2.3, "RPBE": -1.92}], "agreement": {"margin": 0.05, "all methods": {"on_each_member's_sign": {"agree": 2, "disagree": 0}, "on_each_pair's_order": {"agree": 1, "disagree": 0}}, "PBEsol against r²SCAN": {"on_each_member's_sign": {"agree": 2, "disagree": 0}, "on_each_pair's_order": {"agree": 1, "disagree": 0}, "mean_difference": 0.045, "mean_absolute_difference_as_percent_of_the_mean_size": 3.2, "mean_absolute_difference_in_changes_between_members_as_percent_of_their_mean_size": 3.2}, "RPBE against r²SCAN": {"on_each_member's_sign": {"agree": 2, "disagree": 0}, "on_each_pair's_order": {"agree": 1, "disagree": 0}, "mean_difference": 0.19, "mean_absolute_difference_as_percent_of_the_mean_size": 13.4, "mean_absolute_difference_in_changes_between_members_as_percent_of_their_mean_size": 13.4}}}, {"quantity": "activation energy of that mover's dilute flux in the easiest direction less the perfect crystal's, in eV (with the segregation energy counted)", "methods_and_checks": ["r²SCAN forms and saddles in the DFT code, from a learned potential's search, with the other methods as single points on those structures, scaled to their own lattices. They're at 0 K, with one defect in a small periodic cell. Each activation energy counts from the lowest state in its own cell, so an interface that binds the mover can have a higher one than the crystal and still carry more. H, B, C, N and O were made to travel only as interstitials. Guests weren't tried inside the liner or cap. This sort missed its lab check, of activation energies along wires' interfaces. Differences between liners or caps were off by 0.39 eV, or 128% of their measured size. Real liners and caps are often amorphous, and ours are crystals."], "members": [{"member": "coherent interface of W(001) with TiN(001)", "r²SCAN": 0.56, "PBEsol": 0.74, "RPBE": 0.59}, {"member": "coincidence interface of W(001) with TiN(001)", "note": "For Ti as an interstitial, or on a site beside an interstitial W atom, at the interface: at its highest point in either direction the two sides have sheared by 0.4 Å, which one defect couldn't do to a wide interface, so that barrier may depend on the cell's width.", "r²SCAN": -2.65, "PBEsol": -2.59, "RPBE": -2.23}], "agreement": {"margin": 0.05, "all methods": {"on_each_member's_sign": {"agree": 2, "disagree": 0}, "on_each_pair's_order": {"agree": 1, "disagree": 0}}, "PBEsol against r²SCAN": {"on_each_member's_sign": {"agree": 2, "disagree": 0}, "on_each_pair's_order": {"agree": 1, "disagree": 0}, "mean_difference": 0.12, "mean_absolute_difference_as_percent_of_the_mean_size": 7.5, "mean_absolute_difference_in_changes_between_members_as_percent_of_their_mean_size": 3.7}, "RPBE against r²SCAN": {"on_each_member's_sign": {"agree": 2, "disagree": 0}, "on_each_pair's_order": {"agree": 1, "disagree": 0}, "mean_difference": 0.225, "mean_absolute_difference_as_percent_of_the_mean_size": 14.0, "mean_absolute_difference_in_changes_between_members_as_percent_of_their_mean_size": 12.1}}}]}